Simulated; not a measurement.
{"formula": "Zr3Ru4Sb", "space_group": "R-3m", "property": "magnetic ground state among collinear orders", "method": {"name": "r²SCAN", "program": "dft", "known_error": "On metals with no moment on V to Ni or in an f shell in our tests, it told rightly whether a magnet has a net moment or is an antiferromagnet in 4 of 7, gave moments to 7 of 18 that have no magnetic order, and made weak magnets' moments several times too large. Its competing phases and elements may have used any of our builds. Put on one zero, their energies agreed within 0.13 meV per atom in nine of ten, but about one magnetic run in fifty ended in another state."}, "notes": ["The moments are spins alone, and a site's is that within a sphere whose radius is about 0.4 of its atom's shortest bond.", "A label such as Zr1 counts that element's sites, in the structure's order.", "The values with spin–orbit coupling rest on a further run, with no atom moved and the spins started along c. All the others leave it out.", "The polarisation is averaged over about 0.1 eV.", "The magnetic orders were compared without spin–orbit coupling, which is strong on Ru, and can change which is lowest."], "caution": "Some of these results are doubtful; see the notes after them.", "values": {"magnetic_order": "ferromagnetic", "kind_of_order_is_decided_in_this_method": true, "net_moment_μB_per_formula_unit": 0.84, "magnetisation_T": 0.071, "site_moments_μB": {"Zr1": -0.06, "Zr2": -0.04, "Ru1": 0.34, "Ru2": 0.23}, "spin_polarisation_at_fermi_level_percent": 85, "with_spin_orbit": {"sizes_of_spin_moments_μB": {"Ru": {"from": 0.22, "to": 0.33}}, "net_spin_moment_μB_per_formula_unit": 0.82}, "without_it_on_the_same_k_points": {"sizes_of_spin_moments_μB": {"Ru": {"from": 0.23, "to": 0.33}}, "net_spin_moment_μB_per_formula_unit": 0.82}, "list_of_orders": [{"order": "parallel spins", "energy_meV_per_magnetic_atom": 0}, {"order": "spins opposed in 1/3 of the Ru1–Ru2 pairs at 3.23 Å, all of the Ru1–Ru1 pairs at 5.57 Å and all of the Ru2–Ru2 pairs at 5.68 Å (0.2 μB on only half of the Ru)", "energy_meV_per_magnetic_atom": 6.9}, {"order": "spins opposed in all of the Ru2–Ru2 pairs at 5.68 Å (0.2 μB on only half of the Ru)", "energy_meV_per_magnetic_atom": 7.3}]}, "structure": {"cell": {"a": 4.574, "c": 22.631}, "sites": [["Zr", "3a", 0, 0, 0], ["Zr", "6c", 0, 0, 0.2479], ["Ru", "6c", 0, 0, 0.123], ["Ru", "6c", 0, 0, 0.3744], ["Sb", "3b", 0, 0, 0.5]], "relaxed_in": "r²SCAN", "starting_structure": "a guess, made by putting other elements into another crystal's structure, and relaxing or resizing it with learned potentials"}, "ground_state": {"method": "r²SCAN", "program": "dft", "energy_above_hull_meV_per_atom": 57}, "notes_on_the_results": {"notes": ["By their coarse meshes of k-points, the list's energies can be several meV off.", "DFT often gives a metal weak moments that the real one lacks, so this one's may not be real.", "This is the lowest state found from 17 collinear starts. The list's distances and energies, per Ru, are from rougher runs with fewer k-points, on the structure relaxed from parallel spins. With the two compared states relaxed and with the full k-points, the best other state lies 6.4 meV per Ru higher. The list leaves out further states, from +7.4 up."]}}